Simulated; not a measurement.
{"material": "Cmcm ScGe₂(010) on P6₃/m Si₃N₄(10-10)", "family": "metals on semiconductors and insulators", "design": {"substrate": "Si3N4", "film": "ScGe2", "fit": 1}, "method": "One abrupt interface between two stoichiometric slabs in vacuum, at 0 K, with the film strained to the substrate. Indices are on the axes of each space group's standard setting. Each crystal was relaxed beforehand in r²SCAN+rVV10 in VASP. The learned potential PET-MAD ranked its faces and endings, and with D3 chose the arrangement, and but for magnetic metals and some other magnets set the film's thinning and inner displacements and each slab's far face, which DFT holds as they are. r²SCAN+rVV10 in our DFT code (PAW, 480 eV, dipole correction) relaxed up to 6 Å on each side of the interface, and the same atoms of each slab alone, for up to three pairs of endings. The values are those of the pair with the highest work of separation less the cost of its two cuts, which is the potential's less what the bare slabs gain in DFT. Band edges are those of the unstrained bulk crystals in HSE06, plus any spin–orbit shift from r²SCAN in VASP, lined up by the atoms' potentials in each slab's middle, and followed to the interface along any field there.", "check_against_measurements": {"summary": "The barriers were compared with published measurements on 249 pairs, whatever face was measured and with a pair's two barriers related by its measured gap, and were 0.45 eV off for electrons and 0.53 for holes (root mean square), with the largest misses on wide gaps. Their differences between two substrates under one metal beat predicting none, though for electrons only narrowly without the gaps of over 5 eV, but those between two metals on one substrate didn't: they were 0.44 eV off against 0.38, though 70% of those measured at 0.2 eV or more had the right sign. The works were compared with those of 62 pairs, mostly from liquid drops on ceramics or glass and then raised by 28% (the median by which the solid metals' calculated surface energies exceed their liquids' measured surface tensions), and were 0.76 J/m² too high on average, most of all on nitrides, SiC and diamond, and their differences were worse than predicting none (1.04 against 0.54 J/m²). The dipole is unchecked. Where two metals' barriers were calculated to differ by 0.65 eV or more, the measured difference was typically a third of that, so a ranking of metals is the calculation's, and may not hold in real contacts. The 25 electron barriers that were calculated at 0.6 eV or less, with 1.5 eV or more for holes, were 0.5 eV too low on average. About a fifth of the library was added after this comparison: most of its magnets, ordered alloys and semimetals, every crystal of over 24 atoms, and those with Pr, Nd or a noble gas. Eleven electron barriers with those metals, seven of them Cr's, were then 0.77 eV off, or 0.43 without Cr on BN, which was 2.2 eV too low. Three more were stopped unfinished.", "properties": {"electron barrier": {"bar": "missed, with an error in a change of substrate of 0.63 eV, against a bar of 0.40 and 1.31 for predicting no change", "least_change_taken_as_resolved": "0.65 eV"}, "hole barrier": {"bar": "missed, with an error in a change of substrate of 0.80 eV, against a bar of 0.40 and 1.71 for predicting no change", "least_change_taken_as_resolved": "0.8 eV"}}, "failed": {"a barrier's change between two metals on one substrate": "an error of 0.44 eV, against a bar of 0.40 and 0.38 for predicting no change", "work of separation": "an error in a change of 1.04 J/m², against a bar of 0.45 and 0.54 for predicting no change"}}, "known_limit": "Against measurements of liquid metals on crystals with a gap, this method's works of separation did worse than predicting no change. They are those of ideal, clean faces, and can be many times the measured ones, above all on diamond, SiC and nitrides.", "warnings": ["Nothing tests how far the two crystals would react in time, or whether this interface could be grown. Other faces, endings or oxygen contents can give very different values."], "caution": "Some of these results are doubtful; see the notes after them.", "substrate": {"formula": "Si3N4", "space_group": "P6_3/m", "lattice_lengths_A": [7.597, 7.597, 2.903], "face": "(10-10)", "cells_in_the_ending": 1, "outer_planes_before_relaxing": "Si, N₃ at 0.6 Å, Si at 1.1 Å, Si at 1.5 Å", "on_the_relaxed_bare_face": "each element's outermost atom lies at a depth of 0.0 Å for N and 0.1 Å for Si", "hse06_gap_eV": 5.79, "r2scan_rvv10_gap_without_spin_orbit_coupling_eV": 4.97, "spin_orbit_coupling_included": false, "bare_ionisation_energy_eV": 7.53, "bare_electron_affinity_eV": 1.74}, "film": {"formula": "ScGe2", "space_group": "Cmcm", "lattice_lengths_A": [3.868, 14.955, 3.777], "face": "(010)", "cells_in_the_ending": 1, "outer_planes_before_relaxing": "Sc, Ge at 0.7 Å, Ge at 2.4 Å", "on_the_relaxed_bare_face": "each element's outermost atom lies at a depth of 0.0 Å for Sc and 0.3 Å for Ge", "note": "The lattice lengths are the unstrained crystal's, and the bare levels the strained film's.", "bare_work_function_eV": 2.86}, "fit": "6 cells of ScGe₂(010) on 4 of Si₃N₄(10-10), with [001] along [1-210], in 88.2 Å² and 240 atoms; the film is strained by +0.6% and +0.1% in the plane and −0.1% along its normal", "values": {"electron_barrier_eV": 3.26, "hole_barrier_eV": 2.53, "work_of_separation_J_per_m2": 2.4, "shortest_distance_across_A": 2.1, "interface_dipole_eV": -2.14}, "standard_errors": {}, "definitions": {"electron_barrier_eV": "The substrate's conduction edge less the Fermi level.", "hole_barrier_eV": "The Fermi level less the substrate's valence edge.", "work_of_separation_J_per_m2": "The energy to part the interface into two relaxed slabs, with the film still strained.", "shortest_distance_across_A": "The shortest distance between an atom of the substrate and one of the film.", "interface_dipole_eV": "How far joining raises the film's levels against the substrate's, from where a common vacuum level puts them."}, "search": ["the learned potential PET-MAD, with D3's dispersion, relaxed 32 placings of 2 pairs of endings, and has a work of separation of 2.62 J/m² for this one", "Si₃N₄ ends, before relaxing and in one cell of its face, in Si, N₃ at 0.6 Å, Si at 1.1 Å, Si at 1.5 Å", "ScGe₂ ends, before relaxing and in one cell of its face, in Sc, Ge at 0.7 Å, Ge at 2.4 Å"], "other_endings": ["in the same DFT with ScGe₂ ending in Ge₂, Sc at 2.2 Å, Ge at 2.9 Å, which ranks 0.20 J/m² behind: electron barrier 3.52 eV, hole barrier 2.27 eV, dipole −0.38 eV and work of separation 2.19 J/m², with a bare work function of 4.88 eV for ScGe₂ and Ge–N nearest across (its joined cell's furthest atom, of Ge, moved 1.86 Å; less sure, for a field in a slab, states deep in a bare slab's gap, a rearranged joined cell and a rearranged bare slab)"], "bonding": "shortest distance across 2.10 Å (Sc–N, the film's atom first); contacts within 1.17 times their covalent radii and 0.7 Å of both atoms' shortest: Sc–N 11.3 per nm² at 2.10–2.77 Å, Ge–Si 2.3 per nm² at 2.49 Å, Sc–Si 5.7 per nm² at 2.62–3.12 Å", "structure": {"cell_A": [[0.0, 7.597, 0.0], [-11.611, 0.0, 0.0], [0.0, 0.0, 46.08]], "symbols": "Si N N N Si Si N N Si Si N N N Si Si N N N Si Si N N Si Si N N N Si Si N N N Si Si N N Si Si N N N Si Si N N N Si Si N N Si Si N N N Si Si N N N Si Si N N Si Si N N N Si Si N N N Si Si N N Si Si N N N Si Si N N N Si Si N N Si Si N N N Si Si N N N Si Si N N Si Si N N N Si Si N N N Si Si N N Si Si N N N Si Si N N N Si Si N N Si Si N N N Si Si N N N Si Si N N Si Si N N N Si Si N N N Si Si N N Si Si N N N Si Ge Ge Sc Ge Ge Sc Ge Ge Sc Ge Ge Sc Ge Ge Sc Ge Ge Sc Ge Ge Sc Ge Ge Sc Ge Ge Sc Ge Ge Sc Ge Ge Sc Ge Ge Sc Ge Ge Sc Ge Ge Sc Ge Ge Sc Ge Ge Sc Ge Ge Sc Ge Ge Sc Ge Ge Sc Ge Ge Sc Ge Ge Sc Ge Ge Sc Ge Ge Sc Ge Ge Sc", "substrate_atoms": 168, "positions_from_the_learned_potential_A": [[-7.98, 7.37, 7.01], [-6.53, 3.79, 6.83], [-6.53, 6.57, 6.95], [-7.98, 1.39, 7.13], [-6.53, 2.33, 7.53], [-6.53, 5.01, 7.9], [-7.98, 5.27, 8.86], [-6.53, 2.35, 9.29], [-7.98, 2.41, 10.23], [-7.98, 5.4, 10.59], [-6.53, 6.23, 11.04], [-7.98, 1.01, 11.25], [-7.98, 3.8, 11.26], [-6.53, 0.22, 11.74], [-7.98, 3.58, 12.98], [-6.53, 7.6, 13.46], [-6.53, 2.78, 13.48], [-7.98, 5.17, 13.68], [-6.53, 6.0, 14.13], [-6.53, 1.38, 14.5], [-7.98, 1.41, 15.45], [-6.53, 6.19, 15.85], [-7.98, 6.22, 16.8], [-7.98, 1.59, 17.17], [-6.53, 2.43, 17.62], [-7.98, 4.82, 17.82], [-7.98, 0.0, 17.85], [-6.53, 4.01, 18.32], [-7.98, 7.38, 19.56], [-6.53, 3.84, 20.04], [-6.53, 6.59, 20.12], [-7.98, 1.39, 20.2], [-6.53, 2.22, 20.62], [-6.53, 5.18, 21.15], [-8.0, 5.21, 22.11], [-6.54, 2.39, 22.33], [-7.99, 2.33, 23.25], [-8.02, 5.12, 23.85], [-6.56, 5.9, 24.47], [-7.96, 0.79, 24.09], [-7.96, 3.53, 24.43], [-6.48, 0.05, 24.57], [-5.08, 7.37, 7.01], [-3.63, 3.79, 6.83], [-3.63, 6.57, 6.95], [-5.08, 1.39, 7.13], [-3.63, 2.33, 7.53], [-3.63, 5.01, 7.9], [-5.08, 5.27, 8.86], [-3.63, 2.35, 9.29], [-5.08, 2.41, 10.23], [-5.08, 5.4, 10.59], [-3.63, 6.23, 11.04], [-5.08, 1.01, 11.25], [-5.08, 3.8, 11.26], [-3.63, 0.22, 11.74], [-5.08, 3.58, 12.98], [-3.63, 7.6, 13.46], [-3.63, 2.78, 13.48], [-5.08, 5.17, 13.68], [-3.63, 6.0, 14.13], [-3.63, 1.38, 14.5], [-5.08, 1.41, 15.45], [-3.63, 6.19, 15.85], [-5.08, 6.22, 16.8], [-5.08, 1.59, 17.17], [-3.63, 2.43, 17.62], [-5.08, 4.82, 17.82], [-5.08, 0.0, 17.85], [-3.63, 4.01, 18.32], [-5.08, 7.38, 19.56], [-3.63, 3.84, 20.04], [-3.63, 6.59, 20.13], [-5.08, 1.4, 20.19], [-3.63, 2.22, 20.62], [-3.63, 5.18, 21.15], [-5.08, 5.16, 22.16], [-3.62, 2.39, 22.33], [-5.08, 2.27, 23.22], [-5.08, 5.01, 23.93], [-3.6, 5.9, 24.48], [-5.08, 0.6, 23.74], [-5.08, 3.38, 24.55], [-3.68, 0.05, 24.57], [-2.18, 7.37, 7.01], [-0.72, 3.79, 6.83], [-0.73, 6.57, 6.95], [-2.18, 1.39, 7.13], [-0.73, 2.33, 7.53], [-0.73, 5.01, 7.9], [-2.18, 5.27, 8.86], [-0.73, 2.35, 9.29], [-2.18, 2.41, 10.23], [-2.18, 5.4, 10.59], [-0.73, 6.23, 11.04], [-2.18, 1.01, 11.25], [-2.18, 3.8, 11.26], [-0.73, 0.22, 11.74], [-2.18, 3.58, 12.98], [-0.73, 7.6, 13.46], [-0.73, 2.78, 13.48], [-2.18, 5.17, 13.68], [-0.73, 6.0, 14.13], [-0.73, 1.38, 14.5], [-2.18, 1.41, 15.45], [-0.73, 6.19, 15.85], [-2.18, 6.22, 16.8], [-2.18, 1.59, 17.17], [-0.73, 2.43, 17.62], [-2.18, 4.82, 17.82], [-2.18, 0.0, 17.85], [-0.73, 4.01, 18.32], [-2.18, 7.38, 19.56], [-0.73, 3.82, 20.04], [-0.73, 6.59, 20.1], [-2.17, 1.39, 20.2], [-0.72, 2.21, 20.64], [-0.73, 5.18, 21.11], [-2.16, 5.21, 22.11], [-0.7, 2.34, 22.36], [-2.17, 2.32, 23.25], [-2.14, 5.11, 23.85], [-0.69, 6.01, 24.39], [-2.2, 0.78, 24.08], [-2.2, 3.53, 24.43], [-0.76, 0.11, 24.79], [-10.89, 7.37, 7.01], [-9.43, 3.79, 6.83], [-9.44, 6.57, 6.95], [-10.89, 1.39, 7.13], [-9.43, 2.33, 7.53], [-9.43, 5.01, 7.9], [-10.88, 5.27, 8.86], [-9.43, 2.35, 9.29], [-10.88, 2.41, 10.23], [-10.89, 5.4, 10.59], [-9.44, 6.23, 11.04], [-10.89, 1.01, 11.25], [-10.89, 3.8, 11.26], [-9.43, 0.22, 11.74], [-10.89, 3.58, 12.98], [-9.43, 7.6, 13.46], [-9.43, 2.78, 13.48], [-10.89, 5.17, 13.68], [-9.43, 6.0, 14.13], [-9.43, 1.38, 14.5], [-10.89, 1.41, 15.45], [-9.43, 6.19, 15.85], [-10.89, 6.22, 16.8], [-10.89, 1.59, 17.17], [-9.43, 2.43, 17.62], [-10.89, 4.82, 17.82], [-10.89, 0.0, 17.85], [-9.43, 4.01, 18.32], [-10.89, 7.38, 19.56], [-9.43, 3.82, 20.04], [-9.43, 6.59, 20.1], [-10.88, 1.39, 20.19], [-9.44, 2.21, 20.64], [-9.43, 5.18, 21.11], [-10.88, 5.2, 22.07], [-9.45, 2.34, 22.36], [-10.88, 2.37, 23.3], [-10.88, 5.17, 23.79], [-9.47, 6.02, 24.38], [-10.88, 0.92, 24.33], [-10.88, 3.61, 24.45], [-9.4, 0.11, 24.8], [-8.96, 6.36, 39.25], [-7.03, 0.65, 39.24], [-8.96, 0.66, 36.98], [-10.89, 6.36, 36.4], [-7.03, 0.66, 34.69], [-8.96, 6.36, 34.0], [-7.03, 6.35, 31.81], [-8.96, 0.65, 31.78], [-10.89, 0.65, 29.56], [-8.98, 6.37, 28.95], [-8.95, 0.68, 27.16], [-7.0, 6.28, 26.87], [-5.09, 6.36, 39.25], [-3.16, 0.65, 39.24], [-5.09, 0.66, 36.98], [-7.02, 6.36, 36.4], [-3.16, 0.66, 34.69], [-5.09, 6.36, 34.0], [-3.16, 6.35, 31.81], [-5.09, 0.65, 31.78], [-7.07, 0.7, 29.61], [-5.09, 6.55, 28.96], [-5.09, 0.67, 26.77], [-3.18, 6.28, 26.87], [-1.22, 6.36, 39.25], [-10.9, 0.65, 39.24], [-1.22, 0.66, 36.98], [-3.15, 6.36, 36.4], [-10.9, 0.66, 34.69], [-1.22, 6.36, 34.0], [-10.9, 6.35, 31.81], [-1.22, 0.65, 31.78], [-3.11, 0.7, 29.62], [-1.2, 6.37, 28.96], [-1.23, 0.67, 27.16], [-10.9, 6.16, 26.74], [-8.96, 2.56, 39.25], [-7.03, 4.45, 39.24], [-8.96, 4.46, 36.98], [-10.89, 2.56, 36.4], [-7.03, 4.46, 34.69], [-8.96, 2.56, 34.0], [-7.03, 2.56, 31.81], [-8.96, 4.45, 31.78], [-10.9, 4.46, 29.63], [-8.99, 2.56, 29.1], [-8.93, 4.38, 27.37], [-6.87, 2.88, 26.1], [-5.09, 2.56, 39.25], [-3.16, 4.45, 39.24], [-5.09, 4.46, 36.98], [-7.02, 2.56, 36.4], [-3.16, 4.46, 34.69], [-5.09, 2.56, 34.0], [-3.16, 2.56, 31.81], [-5.09, 4.45, 31.78], [-7.0, 4.43, 29.63], [-5.09, 2.46, 28.82], [-5.09, 4.52, 27.47], [-3.32, 2.89, 26.09], [-1.22, 2.56, 39.25], [-10.9, 4.45, 39.24], [-1.22, 4.46, 36.98], [-3.15, 2.56, 36.4], [-10.9, 4.46, 34.69], [-1.22, 2.56, 34.0], [-10.9, 2.56, 31.81], [-1.22, 4.45, 31.78], [-3.18, 4.42, 29.63], [-1.18, 2.56, 29.08], [-1.25, 4.38, 27.37], [-10.9, 2.66, 26.35]], "relaxed_positions_A": [[-7.98, 7.37, 7.01], [-6.53, 3.79, 6.83], [-6.53, 6.57, 6.95], [-7.98, 1.39, 7.13], [-6.53, 2.33, 7.53], [-6.53, 5.01, 7.9], [-7.98, 5.27, 8.86], [-6.53, 2.35, 9.29], [-7.98, 2.41, 10.23], [-7.98, 5.4, 10.59], [-6.53, 6.23, 11.04], [-7.98, 1.01, 11.25], [-7.98, 3.8, 11.26], [-6.53, 0.22, 11.74], [-7.98, 3.58, 12.98], [-6.53, 7.6, 13.46], [-6.53, 2.78, 13.48], [-7.98, 5.17, 13.68], [-6.53, 6.0, 14.13], [-6.53, 1.38, 14.5], [-7.98, 1.41, 15.45], [-6.53, 6.19, 15.85], [-7.98, 6.22, 16.8], [-7.98, 1.59, 17.17], [-6.53, 2.43, 17.62], [-7.98, 4.82, 17.82], [-7.98, 0.0, 17.85], [-6.53, 4.01, 18.32], [-7.98, 7.38, 19.56], [-6.53, 3.84, 20.04], [-6.53, 6.59, 20.11], [-7.98, 1.39, 20.19], [-6.53, 2.22, 20.64], [-6.52, 5.18, 21.16], [-7.99, 5.2, 22.11], [-6.53, 2.37, 22.34], [-7.99, 2.31, 23.25], [-8.01, 5.1, 23.87], [-6.55, 5.89, 24.49], [-7.97, 0.75, 24.01], [-7.95, 3.51, 24.43], [-6.52, 0.06, 24.69], [-5.08, 7.37, 7.01], [-3.63, 3.79, 6.83], [-3.63, 6.57, 6.95], [-5.08, 1.39, 7.13], [-3.63, 2.33, 7.53], [-3.63, 5.01, 7.9], [-5.08, 5.27, 8.86], [-3.63, 2.35, 9.29], [-5.08, 2.41, 10.23], [-5.08, 5.4, 10.59], [-3.63, 6.23, 11.04], [-5.08, 1.01, 11.25], [-5.08, 3.8, 11.26], [-3.63, 0.22, 11.74], [-5.08, 3.58, 12.98], [-3.63, 7.6, 13.46], [-3.63, 2.78, 13.48], [-5.08, 5.17, 13.68], [-3.63, 6.0, 14.13], [-3.63, 1.38, 14.5], [-5.08, 1.41, 15.45], [-3.63, 6.19, 15.85], [-5.08, 6.22, 16.8], [-5.08, 1.59, 17.17], [-3.63, 2.43, 17.62], [-5.08, 4.82, 17.82], [-5.08, 0.0, 17.85], [-3.63, 4.01, 18.32], [-5.08, 7.38, 19.56], [-3.63, 3.84, 20.04], [-3.63, 6.59, 20.12], [-5.08, 1.4, 20.17], [-3.63, 2.22, 20.64], [-3.63, 5.18, 21.16], [-5.08, 5.16, 22.17], [-3.63, 2.37, 22.34], [-5.08, 2.26, 23.27], [-5.08, 5.02, 23.95], [-3.61, 5.89, 24.49], [-5.08, 0.65, 23.92], [-5.08, 3.39, 24.57], [-3.64, 0.06, 24.69], [-2.18, 7.37, 7.01], [-0.72, 3.79, 6.83], [-0.73, 6.57, 6.95], [-2.18, 1.39, 7.13], [-0.73, 2.33, 7.53], [-0.73, 5.01, 7.9], [-2.18, 5.27, 8.86], [-0.73, 2.35, 9.29], [-2.18, 2.41, 10.23], [-2.18, 5.4, 10.59], [-0.73, 6.23, 11.04], [-2.18, 1.01, 11.25], [-2.18, 3.8, 11.26], [-0.73, 0.22, 11.74], [-2.18, 3.58, 12.98], [-0.73, 7.6, 13.46], [-0.73, 2.78, 13.48], [-2.18, 5.17, 13.68], [-0.73, 6.0, 14.13], [-0.73, 1.38, 14.5], [-2.18, 1.41, 15.45], [-0.73, 6.19, 15.85], [-2.18, 6.22, 16.8], [-2.18, 1.59, 17.17], [-0.73, 2.43, 17.62], [-2.18, 4.82, 17.82], [-2.18, 0.0, 17.85], [-0.73, 4.01, 18.32], [-2.18, 7.38, 19.56], [-0.73, 3.83, 20.04], [-0.73, 6.59, 20.09], [-2.18, 1.39, 20.19], [-0.72, 2.21, 20.64], [-0.73, 5.18, 21.12], [-2.17, 5.2, 22.12], [-0.71, 2.36, 22.34], [-2.17, 2.3, 23.25], [-2.15, 5.1, 23.87], [-0.7, 5.99, 24.4], [-2.19, 0.74, 24.0], [-2.21, 3.51, 24.44], [-0.76, 0.11, 24.76], [-10.89, 7.37, 7.01], [-9.43, 3.79, 6.83], [-9.44, 6.57, 6.95], [-10.89, 1.39, 7.13], [-9.43, 2.33, 7.53], [-9.43, 5.01, 7.9], [-10.88, 5.27, 8.86], [-9.43, 2.35, 9.29], [-10.88, 2.41, 10.23], [-10.89, 5.4, 10.59], [-9.44, 6.23, 11.04], [-10.89, 1.01, 11.25], [-10.89, 3.8, 11.26], [-9.43, 0.22, 11.74], [-10.89, 3.58, 12.98], [-9.43, 7.6, 13.46], [-9.43, 2.78, 13.48], [-10.89, 5.17, 13.68], [-9.43, 6.0, 14.13], [-9.43, 1.38, 14.5], [-10.89, 1.41, 15.45], [-9.43, 6.19, 15.85], [-10.89, 6.22, 16.8], [-10.89, 1.59, 17.17], [-9.43, 2.43, 17.62], [-10.89, 4.82, 17.82], [-10.89, 0.0, 17.85], [-9.43, 4.01, 18.32], [-10.89, 7.38, 19.56], [-9.43, 3.83, 20.04], [-9.43, 6.59, 20.09], [-10.88, 1.39, 20.18], [-9.44, 2.21, 20.64], [-9.43, 5.18, 21.12], [-10.89, 5.21, 22.07], [-9.45, 2.36, 22.34], [-10.89, 2.36, 23.29], [-10.88, 5.16, 23.81], [-9.46, 5.99, 24.4], [-10.89, 0.88, 24.24], [-10.89, 3.59, 24.44], [-9.4, 0.11, 24.77], [-8.96, 6.37, 39.31], [-7.03, 0.66, 39.3], [-8.96, 0.66, 37.04], [-10.9, 6.36, 36.47], [-7.03, 0.66, 34.75], [-8.96, 6.36, 34.06], [-7.03, 6.36, 31.88], [-8.96, 0.66, 31.84], [-10.9, 0.67, 29.56], [-8.99, 6.39, 28.99], [-8.96, 0.71, 27.14], [-6.97, 6.33, 26.91], [-5.09, 6.37, 39.31], [-3.16, 0.66, 39.3], [-5.09, 0.66, 37.04], [-7.03, 6.36, 36.47], [-3.16, 0.66, 34.75], [-5.09, 6.36, 34.06], [-3.16, 6.36, 31.88], [-5.09, 0.66, 31.84], [-7.07, 0.69, 29.66], [-5.09, 6.46, 29.12], [-5.09, 0.72, 27.19], [-3.21, 6.33, 26.91], [-1.22, 6.37, 39.31], [-10.9, 0.66, 39.3], [-1.22, 0.66, 37.04], [-3.15, 6.36, 36.47], [-10.9, 0.66, 34.75], [-1.22, 6.36, 34.06], [-10.9, 6.36, 31.88], [-1.22, 0.66, 31.84], [-3.12, 0.69, 29.66], [-1.2, 6.39, 28.99], [-1.22, 0.7, 27.14], [-10.9, 6.2, 26.75], [-8.96, 2.57, 39.31], [-7.03, 4.46, 39.3], [-8.96, 4.46, 37.04], [-10.9, 2.56, 36.47], [-7.03, 4.46, 34.75], [-8.96, 2.56, 34.06], [-7.03, 2.56, 31.88], [-8.96, 4.46, 31.84], [-10.9, 4.46, 29.65], [-8.97, 2.57, 29.08], [-8.93, 4.41, 27.38], [-6.9, 2.87, 26.13], [-5.09, 2.57, 39.31], [-3.16, 4.46, 39.3], [-5.09, 4.46, 37.04], [-7.03, 2.56, 36.47], [-3.16, 4.46, 34.75], [-5.09, 2.56, 34.06], [-3.16, 2.56, 31.88], [-5.09, 4.46, 31.84], [-7.04, 4.46, 29.67], [-5.09, 2.53, 29.07], [-5.09, 4.48, 27.52], [-3.29, 2.87, 26.13], [-1.22, 2.57, 39.31], [-10.9, 4.46, 39.3], [-1.22, 4.46, 37.04], [-3.15, 2.56, 36.47], [-10.9, 4.46, 34.75], [-1.22, 2.56, 34.06], [-10.9, 2.56, 31.88], [-1.22, 4.46, 31.84], [-3.14, 4.46, 29.67], [-1.21, 2.57, 29.08], [-1.25, 4.41, 27.39], [-10.9, 2.68, 26.34]], "largest_force_eV_per_A": 0.024}, "notes_on_the_results": {"warnings": ["Alone, the slab of Si₃N₄ has states deep in its gap, as a face that isn't fully reconstructed does. Its bare levels, the dipole and the work may therefore be far from a real surface's, and so may the line-up where the crystals hardly bond."]}, "run_times": ["structure search with the learned potential PET-MAD and D3 (240 atoms): 535 s on 16 vCPUs (Intel Xeon).", "r²SCAN+rVV10 potentials and edges of a bulk crystal in our DFT code (14 atoms): 7 s on 16 vCPUs (AMD EPYC).", "HSE06 band edges of a bulk crystal in our DFT code (14 atoms): 12 s on 16 vCPUs (AMD EPYC).", "r²SCAN+rVV10 relaxation of a slab in our DFT code, 5 runs (72 to 240 atoms): 117 to 1,038 s each on 16 vCPUs (AMD EPYC, Intel Xeon).", "r²SCAN+rVV10 single point of a slab in our DFT code, 2 runs (240 atoms): 406 to 652 s each on 60 vCPUs (Intel Xeon).", "r²SCAN+rVV10 single point of a slab in our DFT code, 3 runs (72 to 168 atoms): 93 to 276 s each on 16 vCPUs (Intel Xeon)."]}